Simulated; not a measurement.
{"formula": "Ba4ScIr3O12", "space_group": "R-3m", "property": "altermagnetism and spin splitting", "method": {"name": "r²SCAN", "program": "dft", "known_error": "Its classing of a given order agreed with a second analysis for all 137 antiferromagnets in our tests, so it is as sure as the calculated order and structure."}, "notes": ["These values belong to the calculated collinear order, which may well not be the real one, and another order would have others.", "The values leave out spin–orbit coupling.", "The remaining notes are on the crystal's structure and ground state.", "Without a U, r²SCAN can turn an insulating oxide or halide with moments into a metal.", "The magnetic orders were compared without spin–orbit coupling, which is strong on Ir, and can change which is lowest.", "r²SCAN can give a metal moments that are too large, or that the real one lacks, and can choose the wrong order."], "caution": "The crystal's structure or ground state is in some doubt; see the notes after the results.", "structure": {"cell": {"a": 5.798, "c": 28.837}, "sites": [["Ba", "6c", 0, 0, 0.1265], ["Ba", "6c", 0, 0, 0.2889], ["Sc", "3a", 0, 0, 0], ["Ir", "3b", 0, 0, 0.5], ["Ir", "6c", 0, 0, 0.4122], ["O", "18h", 0.1579, 0.8421, 0.4566], ["O", "18h", 0.1621, 0.8379, 0.6256]], "relaxed_in": "r²SCAN", "starting_structure": "a guess, made by putting other elements into another crystal's structure, and relaxing or resizing it with learned potentials"}, "values": {"is_altermagnet": false, "largest_spin_moment_within_a_sphere_μB": 0.45}, "ground_state": {"method": "r²SCAN", "program": "dft", "energy_above_hull_meV_per_atom": 0, "magnetic_order": "antiferromagnetic"}, "notes_on_the_results": {"notes": ["In the calculated order, spins are opposed in all of the Ir2–Ir2 pairs at 5.06 Å and in none at 5.65 Å. An element's sites are numbered as they come in the structure. The real crystal's pattern can be another.", "It isn't an altermagnet, since a translation takes one spin's atoms to the other's, which makes the two spins' bands the same at every k-point. None of the orders that were searched is one.", "The remaining notes are on the crystal's structure and ground state.", "The Ir ions lie on a symmetry axis and, by a rough count from the net moment, may have their d level partly filled. Uniform strains that split it led to no clearly lower state, but no run started from a Jahn–Teller distortion that alternates from ion to ion. So r²SCAN could have missed a gap that needs such a distortion, or an order of the orbitals or charges."]}}